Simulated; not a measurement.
{"material": "Fm-3m CrN(100) on P3₁21 Te(10-10)", "family": "junctions of semiconductors and insulators", "design": {"substrate": "Te", "film": "CrN", "fit": 1}, "method": "One abrupt interface between two stoichiometric slabs in vacuum, at 0 K, with the film strained to the substrate. Indices are on the axes of each space group's standard setting. Each crystal was relaxed beforehand in r²SCAN+rVV10 in VASP. The learned potential PET-MAD ranked its faces and endings, and with D3 chose the arrangement, and but for magnetic metals and some other magnets set the film's thinning and inner displacements and each slab's far face, which DFT holds as they are. r²SCAN+rVV10 in our DFT code (PAW, 480 eV, dipole correction) relaxed up to 6 Å on each side of the interface, and the same atoms of each slab alone, for up to three pairs of endings. The values are those of the pair with the highest work of separation less the cost of its two cuts, which is the potential's less what the bare slabs gain in DFT. Band edges are those of the unstrained bulk crystals in HSE06, plus any spin–orbit shift from r²SCAN in VASP, lined up by the atoms' potentials in each slab's middle, and followed to the interface along any field there.", "check_against_measurements": {"summary": "The valence offsets were compared with published measurements on 103 pairs, whatever face was measured, and the conduction offsets on 40, many of them derived from measured gaps. They were 0.91 and 0.93 eV off (root mean square). Half of the valence offsets were within 0.38 eV, but 19 missed by over 1 eV, and the worst by 3.9 eV. Sorted afterwards, those with a face that is said to be made neutral by a partly filled plane, or with a warning of a field, did no better than predicting no change, and those with a gap of over 6 eV were about 1.2 eV off. The work and the dipole are unchecked. About a fifth of the library was added after this comparison: most of its magnets, ordered alloys and semimetals, every crystal of over 24 atoms, and those with Pr, Nd or a noble gas.", "properties": {"valence offset": {"bar": "missed, with a mean error in a change of 0.92 eV, against a bar of 0.35 and 1.76 for predicting no change", "least_change_taken_as_resolved": "0.95 eV"}, "conduction offset": {"bar": "missed, with a mean error in a change of 0.70 eV, against a bar of 0.35 and 1.42 for predicting no change", "least_change_taken_as_resolved": "0.95 eV"}}}, "known_limit": "Our DFT code often warns that a k-mesh, which is shifted off Γ, lacks the crystal's symmetry. For 107 bulk crystals with that warning, the HSE06 gaps were within 0.1 eV of VASP's. Its effect on the slabs is untested.", "warnings": ["Real CrN has another antiferromagnetic order than this one.", "HSE06 can miss a magnet's gap by over 1 eV. It makes those of iron(III)'s and chromium(III)'s oxides too wide, and those of manganese(II)'s compounds too narrow.", "Nothing tests how far the two crystals would react in time, or whether this interface could be grown. Other faces, endings or oxygen contents can give very different values."], "caution": "Some of these results are doubtful; see the notes after them.", "substrate": {"formula": "Te", "space_group": "P3_121", "lattice_lengths_A": [4.467, 4.467, 5.95], "face": "(10-10)", "cells_in_the_ending": 1, "outer_planes_before_relaxing": "Te, Te at 1.0 Å, Te at 2.1 Å", "hse06_gap_eV": 0.41, "r2scan_rvv10_gap_without_spin_orbit_coupling_eV": 0.34, "spin_orbit_coupling_included": true, "bare_ionisation_energy_eV": 4.7, "bare_electron_affinity_eV": 4.29}, "film": {"formula": "CrN", "space_group": "Fm-3m", "lattice_lengths_A": [4.15, 4.15, 4.15], "face": "(100)", "cells_in_the_ending": 1, "outer_planes_before_relaxing": "Cr₂N₂, Cr₂N₂ at 2.1 Å", "on_the_relaxed_bare_face": "each element's outermost atom lies at a depth of 0.0 Å for N and 0.1 Å for Cr", "space_group_note": "The group is that without the spins. The cell was relaxed in a magnetic order of lower symmetry.", "note": "The lattice lengths are the unstrained crystal's, and the bare levels the strained film's.", "hse06_gap_eV": 1.62, "r2scan_rvv10_gap_without_spin_orbit_coupling_eV": 0.29, "spin_orbit_coupling_included": false, "bare_ionisation_energy_eV": 5.01, "bare_electron_affinity_eV": 3.39}, "fit": "3 cells of CrN(100) on 2 of Te(10-10), with [01-1] along [0001], in 53.2 Å² and 168 atoms; the film is strained by +3.2% and −0.2% in the plane and −1.6% along its normal", "values": {"valence_offset_eV": -0.57, "conduction_offset_eV": 0.64, "work_of_separation_J_per_m2": 0.7, "shortest_distance_across_A": 2.52, "interface_dipole_eV": -0.25, "alignment": "straddling (type I), with the lower conduction edge in Te and the higher valence edge in Te"}, "standard_errors": {"valence_offset_eV": 0.2, "conduction_offset_eV": 0.2, "interface_dipole_eV": 0.2}, "definitions": {"valence_offset_eV": "The film's valence edge less the substrate's.", "conduction_offset_eV": "The film's conduction edge less the substrate's.", "work_of_separation_J_per_m2": "The energy to part the interface into two relaxed slabs, with the film still strained.", "shortest_distance_across_A": "The shortest distance between an atom of the substrate and one of the film.", "interface_dipole_eV": "How far joining raises the film's levels against the substrate's, from where a common vacuum level puts them.", "standard_errors": "Rough allowances for tied endings, a field in a slab, charge in r²SCAN's bands or a semimetal's gap on the k-mesh. They aren't statistical, and leave out the method's own error."}, "search": ["the learned potential PET-MAD, with D3's dispersion, relaxed 32 placings, and has a work of separation of 0.56 J/m² for this one", "Te ends, before relaxing and in one cell of its face, in Te, Te at 1.0 Å, Te at 2.1 Å", "CrN ends, before relaxing and in one cell of its face, in Cr₂N₂, Cr₂N₂ at 2.1 Å", "the potential has no spin, and was given Al in place of Cr", "in the search, magnetic CrN kept its bulk's structure throughout"], "other_endings": [], "bonding": "shortest distance across 2.52 Å (N–Te, the film's atom first); contacts within 1.17 times their covalent radii and 0.7 Å of both atoms' shortest: Cr–Te 7.5 per nm² at 2.73–3.19 Å", "magnetism": ["bulk CrN is antiferromagnetic, with 2.8 µB on Cr, which came lowest from 3 collinear starts in VASP's r²SCAN before it was relaxed, by 23 meV for each magnetic atom; longer and non-collinear orders weren't tried, and the real crystal's may differ", "in our DFT code's spheres, which differ from VASP's, its magnetic atoms nearest the interface have 2.3 to 2.4 µB on Cr, against 2.3 µB on Cr at the bare face; inside the slab they have 2.4 µB on Cr", "CrN's cells are counted as magnetic ones, and its slab's moments needn't cancel", "with spins started as in the bulk, the joined cell has 0.0 µB, and its parts 0.0"], "moments_of_the_structures_atoms_bohr_magnetons": [-0.0, -0.0, -0.0, -0.0, 0.0, -0.0, -0.0, -0.0, -0.0, -0.0, 0.0, -0.0, 0.0, -0.0, -0.0, -0.01, 0.01, -0.03, -0.0, -0.0, -0.0, -0.0, -0.0, -0.0, -0.0, -0.0, -0.0, -0.0, -0.0, -0.0, 0.0, 0.0, -0.0, -0.0, 0.01, -0.02, 2.41, 0.0, -2.41, -0.0, 2.34, 0.04, -2.34, -0.04, 2.35, -0.0, -2.35, 0.0, 2.35, -0.0, -2.35, 0.0, 2.35, 0.0, -2.35, -0.0, 2.35, 0.0, -2.35, -0.0, 2.35, -0.0, -2.35, 0.0, 2.35, -0.0, -2.35, 0.0, 2.37, -0.0, -2.36, -0.0, 2.31, -0.03, -2.3, 0.03, 2.36, -0.0, -2.32, 0.01, 2.41, 0.0, -2.41, -0.0, 2.34, 0.04, -2.34, -0.04, 2.35, -0.0, -2.35, 0.0, 2.35, -0.0, -2.35, 0.0, 2.35, 0.0, -2.35, -0.0, 2.35, 0.0, -2.35, -0.0, 2.35, -0.0, -2.35, 0.0, 2.36, -0.0, -2.35, 0.0, 2.38, 0.0, -2.37, 0.01, 2.32, -0.02, -2.34, 0.03, 2.32, 0.02, -2.33, 0.04, 2.41, 0.0, -2.41, -0.0, 2.34, 0.04, -2.34, -0.04, 2.35, -0.0, -2.35, 0.0, 2.35, -0.0, -2.35, 0.0, 2.35, 0.0, -2.35, -0.0, 2.35, 0.0, -2.35, -0.0, 2.35, 0.0, -2.35, 0.0, 2.36, -0.0, -2.35, 0.0, 2.37, 0.0, -2.37, 0.0, 2.32, -0.02, -2.32, 0.04, 2.36, 0.01, -2.38, 0.01], "structure": {"cell_A": [[0.0, 5.95, 0.0], [-8.933, 0.0, 0.0], [0.0, 0.0, 60.48]], "symbols": "Te Te Te Te Te Te Te Te Te Te Te Te Te Te Te Te Te Te Te Te Te Te Te Te Te Te Te Te Te Te Te Te Te Te Te Te Cr N Cr N Cr N Cr N Cr N Cr N Cr N Cr N Cr N Cr N Cr N Cr N Cr N Cr N Cr N Cr N Cr N Cr N Cr N Cr N Cr N Cr N Cr N Cr N Cr N Cr N Cr N Cr N Cr N Cr N Cr N Cr N Cr N Cr N Cr N Cr N Cr N Cr N Cr N Cr N Cr N Cr N Cr N Cr N Cr N Cr N Cr N Cr N Cr N Cr N Cr N Cr N Cr N Cr N Cr N Cr N Cr N Cr N Cr N Cr N Cr N Cr N Cr N Cr N Cr N Cr N", "substrate_atoms": 36, "positions_from_the_learned_potential_A": [[-1.72, 5.84, 7.92], [-3.4, 1.9, 8.83], [-1.65, 3.88, 9.95], [-3.89, 5.94, 11.84], [-1.18, 1.98, 12.85], [-3.87, 3.97, 13.88], [-1.64, 0.0, 15.7], [-3.42, 1.98, 16.72], [-1.64, 3.97, 17.75], [-3.87, 0.0, 19.57], [-1.18, 1.98, 20.59], [-3.87, 3.97, 21.62], [-1.64, 0.0, 23.43], [-3.42, 1.98, 24.46], [-1.67, 3.96, 25.47], [-3.88, 0.06, 27.43], [-1.13, 2.06, 28.53], [-4.07, 4.11, 29.5], [-6.18, 5.84, 7.92], [-7.86, 1.9, 8.83], [-6.12, 3.88, 9.95], [-8.36, 5.94, 11.84], [-5.65, 1.98, 12.85], [-8.34, 3.97, 13.88], [-6.11, 0.0, 15.7], [-7.88, 1.98, 16.72], [-6.11, 3.97, 17.75], [-8.34, 0.0, 19.57], [-5.65, 1.98, 20.59], [-8.34, 3.97, 21.62], [-6.11, 0.0, 23.43], [-7.88, 1.98, 24.46], [-6.14, 3.99, 25.5], [-8.39, 0.14, 27.33], [-5.62, 1.97, 28.53], [-8.24, 4.06, 29.27], [-2.43, 2.52, 52.56], [-0.95, 1.03, 52.56], [-2.43, 5.5, 52.56], [-0.95, 4.01, 52.56], [-0.95, 0.92, 50.52], [-2.43, 5.39, 50.52], [-0.95, 3.9, 50.52], [-2.43, 2.41, 50.52], [-2.43, 5.28, 48.48], [-0.95, 3.79, 48.48], [-2.43, 2.3, 48.48], [-0.95, 0.82, 48.48], [-0.95, 3.68, 46.44], [-2.43, 2.2, 46.44], [-0.95, 0.71, 46.44], [-2.43, 5.17, 46.44], [-2.43, 2.09, 44.4], [-0.95, 0.6, 44.4], [-2.43, 5.06, 44.4], [-0.95, 3.58, 44.4], [-0.95, 0.49, 42.37], [-2.43, 4.96, 42.37], [-0.95, 3.47, 42.37], [-2.43, 1.98, 42.37], [-2.43, 4.85, 40.33], [-0.95, 3.36, 40.33], [-2.43, 1.87, 40.33], [-0.95, 0.39, 40.33], [-0.95, 3.25, 38.29], [-2.43, 1.77, 38.29], [-0.95, 0.28, 38.29], [-2.43, 4.74, 38.29], [-2.43, 1.66, 36.25], [-0.95, 0.17, 36.25], [-2.43, 4.63, 36.25], [-0.95, 3.15, 36.25], [-0.95, 0.06, 34.21], [-2.43, 4.53, 34.21], [-0.95, 3.04, 34.21], [-2.43, 1.55, 34.21], [-8.39, 4.42, 32.17], [-0.95, 2.93, 32.17], [-8.39, 1.44, 32.17], [-0.95, 5.91, 32.17], [-5.41, 2.52, 52.56], [-3.92, 1.03, 52.56], [-5.41, 5.5, 52.56], [-3.92, 4.01, 52.56], [-3.92, 0.92, 50.52], [-5.41, 5.39, 50.52], [-3.92, 3.9, 50.52], [-5.41, 2.41, 50.52], [-5.41, 5.28, 48.48], [-3.92, 3.79, 48.48], [-5.41, 2.3, 48.48], [-3.92, 0.82, 48.48], [-3.92, 3.68, 46.44], [-5.41, 2.2, 46.44], [-3.92, 0.71, 46.44], [-5.41, 5.17, 46.44], [-5.41, 2.09, 44.4], [-3.92, 0.6, 44.4], [-5.41, 5.06, 44.4], [-3.92, 3.58, 44.4], [-3.92, 0.49, 42.37], [-5.41, 4.96, 42.37], [-3.92, 3.47, 42.37], [-5.41, 1.98, 42.37], [-5.41, 4.85, 40.33], [-3.92, 3.36, 40.33], [-5.41, 1.87, 40.33], [-3.92, 0.39, 40.33], [-3.92, 3.25, 38.29], [-5.41, 1.77, 38.29], [-3.92, 0.28, 38.29], [-5.41, 4.74, 38.29], [-5.41, 1.66, 36.25], [-3.92, 0.17, 36.25], [-5.41, 4.63, 36.25], [-3.92, 3.15, 36.25], [-3.92, 0.06, 34.21], [-5.41, 4.53, 34.21], [-3.92, 3.04, 34.21], [-5.41, 1.55, 34.21], [-2.43, 4.42, 32.17], [-3.92, 2.93, 32.17], [-2.43, 1.44, 32.17], [-3.92, 5.91, 32.17], [-8.39, 2.52, 52.56], [-6.9, 1.03, 52.56], [-8.39, 5.5, 52.56], [-6.9, 4.01, 52.56], [-6.9, 0.92, 50.52], [-8.39, 5.39, 50.52], [-6.9, 3.9, 50.52], [-8.39, 2.41, 50.52], [-8.39, 5.28, 48.48], [-6.9, 3.79, 48.48], [-8.39, 2.3, 48.48], [-6.9, 0.82, 48.48], [-6.9, 3.68, 46.44], [-8.39, 2.2, 46.44], [-6.9, 0.71, 46.44], [-8.39, 5.17, 46.44], [-8.39, 2.09, 44.4], [-6.9, 0.6, 44.4], [-8.39, 5.06, 44.4], [-6.9, 3.58, 44.4], [-6.9, 0.49, 42.37], [-8.39, 4.96, 42.37], [-6.9, 3.47, 42.37], [-8.39, 1.98, 42.37], [-8.39, 4.85, 40.33], [-6.9, 3.36, 40.33], [-8.39, 1.87, 40.33], [-6.9, 0.39, 40.33], [-6.9, 3.25, 38.29], [-8.39, 1.77, 38.29], [-6.9, 0.28, 38.29], [-8.39, 4.74, 38.29], [-8.39, 1.66, 36.25], [-6.9, 0.17, 36.25], [-8.39, 4.63, 36.25], [-6.9, 3.15, 36.25], [-6.9, 0.06, 34.21], [-8.39, 4.53, 34.21], [-6.9, 3.04, 34.21], [-8.39, 1.55, 34.21], [-5.41, 4.42, 32.17], [-6.9, 2.93, 32.17], [-5.41, 1.44, 32.17], [-6.9, 5.91, 32.17]], "relaxed_positions_A": [[-1.72, 5.84, 7.92], [-3.4, 1.9, 8.83], [-1.65, 3.88, 9.95], [-3.89, 5.94, 11.84], [-1.18, 1.98, 12.85], [-3.87, 3.97, 13.88], [-1.64, 0.0, 15.7], [-3.42, 1.98, 16.72], [-1.64, 3.97, 17.75], [-3.87, 0.0, 19.57], [-1.18, 1.98, 20.59], [-3.87, 3.97, 21.62], [-1.64, 0.0, 23.43], [-3.42, 1.98, 24.46], [-1.66, 3.96, 25.48], [-3.83, -0.06, 27.39], [-1.31, 1.92, 28.46], [-3.99, 3.97, 29.55], [-6.18, 5.84, 7.92], [-7.86, 1.9, 8.83], [-6.12, 3.88, 9.95], [-8.36, 5.94, 11.84], [-5.65, 1.98, 12.85], [-8.34, 3.97, 13.88], [-6.11, 0.0, 15.7], [-7.88, 1.98, 16.72], [-6.11, 3.97, 17.75], [-8.34, 0.0, 19.57], [-5.65, 1.98, 20.59], [-8.34, 3.97, 21.62], [-6.11, 0.0, 23.43], [-7.88, 1.98, 24.46], [-6.13, 3.98, 25.5], [-8.47, 0.04, 27.3], [-5.58, 1.72, 28.64], [-8.25, 3.9, 29.15], [-2.46, 2.52, 52.27], [-0.97, 1.03, 52.27], [-2.46, 5.49, 52.27], [-0.97, 4.0, 52.27], [-0.97, 0.92, 50.23], [-2.46, 5.38, 50.23], [-0.97, 3.9, 50.23], [-2.46, 2.41, 50.23], [-2.46, 5.28, 48.19], [-0.97, 3.79, 48.19], [-2.46, 2.3, 48.19], [-0.97, 0.81, 48.19], [-0.97, 3.68, 46.16], [-2.46, 2.19, 46.16], [-0.97, 0.7, 46.16], [-2.46, 5.17, 46.16], [-2.46, 2.08, 44.12], [-0.97, 0.6, 44.12], [-2.46, 5.06, 44.12], [-0.97, 3.57, 44.12], [-0.97, 0.49, 42.08], [-2.46, 4.95, 42.08], [-0.97, 3.46, 42.08], [-2.46, 1.98, 42.08], [-2.46, 4.84, 40.04], [-0.97, 3.36, 40.04], [-2.46, 1.87, 40.04], [-0.97, 0.38, 40.04], [-0.97, 3.25, 38.0], [-2.46, 1.76, 38.0], [-0.97, 0.27, 38.0], [-2.46, 4.74, 38.0], [-2.46, 1.66, 35.95], [-0.97, 0.18, 35.96], [-2.46, 4.64, 35.95], [-0.97, 3.15, 35.96], [-0.97, 0.05, 33.89], [-2.46, 4.56, 33.87], [-0.97, 3.04, 33.89], [-2.47, 1.58, 33.86], [-8.42, 4.43, 31.83], [-0.97, 2.95, 31.89], [-8.42, 1.44, 31.89], [-0.97, 5.92, 31.87], [-5.44, 2.52, 52.27], [-3.95, 1.03, 52.27], [-5.44, 5.49, 52.27], [-3.95, 4.0, 52.27], [-3.95, 0.92, 50.23], [-5.44, 5.38, 50.23], [-3.95, 3.9, 50.23], [-5.44, 2.41, 50.23], [-5.44, 5.28, 48.19], [-3.95, 3.79, 48.19], [-5.44, 2.3, 48.19], [-3.95, 0.81, 48.19], [-3.95, 3.68, 46.16], [-5.44, 2.19, 46.16], [-3.95, 0.7, 46.16], [-5.44, 5.17, 46.16], [-5.44, 2.08, 44.12], [-3.95, 0.6, 44.12], [-5.44, 5.06, 44.12], [-3.95, 3.57, 44.12], [-3.95, 0.49, 42.08], [-5.44, 4.95, 42.08], [-3.95, 3.46, 42.08], [-5.44, 1.98, 42.08], [-5.44, 4.84, 40.04], [-3.95, 3.36, 40.04], [-5.44, 1.87, 40.04], [-3.95, 0.38, 40.04], [-3.95, 3.25, 38.0], [-5.44, 1.76, 38.0], [-3.95, 0.27, 38.0], [-5.44, 4.74, 38.0], [-5.44, 1.67, 35.94], [-3.95, 0.18, 35.95], [-5.44, 4.64, 35.94], [-3.95, 3.15, 35.95], [-3.95, 0.07, 33.89], [-5.44, 4.55, 33.87], [-3.95, 3.04, 33.88], [-5.44, 1.58, 33.84], [-2.42, 4.44, 31.89], [-3.94, 2.93, 31.84], [-2.44, 1.43, 31.88], [-3.93, 5.95, 31.87], [-8.42, 2.52, 52.27], [-6.93, 1.03, 52.27], [-8.42, 5.49, 52.27], [-6.93, 4.0, 52.27], [-6.93, 0.92, 50.23], [-8.42, 5.38, 50.23], [-6.93, 3.9, 50.23], [-8.42, 2.41, 50.23], [-8.42, 5.28, 48.19], [-6.93, 3.79, 48.19], [-8.42, 2.3, 48.19], [-6.93, 0.81, 48.19], [-6.93, 3.68, 46.16], [-8.42, 2.19, 46.16], [-6.93, 0.7, 46.16], [-8.42, 5.17, 46.16], [-8.42, 2.08, 44.12], [-6.93, 0.6, 44.12], [-8.42, 5.06, 44.12], [-6.93, 3.57, 44.12], [-6.93, 0.49, 42.08], [-8.42, 4.95, 42.08], [-6.93, 3.46, 42.08], [-8.42, 1.98, 42.08], [-8.42, 4.84, 40.04], [-6.93, 3.36, 40.04], [-8.42, 1.87, 40.04], [-6.93, 0.38, 40.04], [-6.93, 3.25, 38.0], [-8.42, 1.76, 38.0], [-6.93, 0.27, 38.0], [-8.42, 4.74, 38.0], [-8.42, 1.67, 35.95], [-6.93, 0.18, 35.96], [-8.41, 4.64, 35.94], [-6.93, 3.15, 35.95], [-6.93, 0.06, 33.88], [-8.42, 4.55, 33.88], [-6.93, 3.05, 33.87], [-8.42, 1.58, 33.86], [-5.45, 4.45, 31.86], [-6.92, 2.94, 31.85], [-5.45, 1.42, 31.81], [-6.94, 5.93, 31.86]], "largest_force_eV_per_A": 0.066}, "notes_on_the_results": {"warnings": ["In r²SCAN's narrower gaps the two crystals' bands overlap, so charge that passes between them may make the offsets too small."]}, "run_times": ["structure search with the learned potential PET-MAD and D3 (168 atoms): 173 s on 16 vCPUs (AMD EPYC).", "r²SCAN+rVV10 potentials and edges of a bulk crystal in our DFT code, 2 runs (3 to 4 atoms): 4 to 5 s each on 16 vCPUs (AMD EPYC).", "HSE06 band edges of a bulk crystal in our DFT code, 2 runs (3 to 4 atoms): 7 to 26 s each on 16 vCPUs (AMD EPYC, Intel Xeon).", "r²SCAN+rVV10 relaxation of a slab in our DFT code, 3 runs (36 to 168 atoms): 85 to 4,142 s each on 16 vCPUs (AMD EPYC).", "r²SCAN+rVV10 single point of a slab in our DFT code (168 atoms): 484 s on 60 vCPUs (Intel Xeon).", "r²SCAN+rVV10 single point of a slab in our DFT code, 2 runs (36 to 132 atoms): 34 to 117 s each on 16 vCPUs (AMD EPYC)."]}